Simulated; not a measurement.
{"series": "Adsorption of oxidants on α-cristobalite SiO₂(101) with 4.9 NH₂ per nm²", "what_changes": "the oxidant", "about": "These values are gathered from the members' own records, and the series may have further members that aren't given here. A pair of members is compared in the methods that have both. The methods disagree on it if two put it in opposite orders, each by more than any stated margin, and it's otherwise too close to tell if one is within that margin. Signs are counted likewise. A percentage is null where the mean size is within the margin. Agreement between methods doesn't show that they're right.", "quantities": [{"quantity": "adsorption energy, in eV", "methods_and_checks": ["Plane-wave PAW DFT, with one adsorbate in a periodic slab's cell. A learned potential proposed the poses, r²SCAN+rVV10 relaxed the best, and the other functionals took its lowest structure, which they relaxed again on metals and left as it was elsewhere, so another form may be lower in them. Each value is for the lowest structure found in which the adsorbate stays whole, counted from the clean slab and the free adsorbate, and is negative for binding. A member that reacted in every start, or in effect in its lowest structure, is missing. Reactions weren't searched for and no barrier was calculated, so a member with no remark on a lower product may be only metastable too. Members can also differ in their cell, as each one's coverage shows, and unlike surfaces in their slab's thickness and in how fully they're ended."], "members": [{"member": "H2O", "note": "0.6 per nm²; hydrogen-bonded; counted from a metastable form of the clean slab; its class is unchecked against measurements", "r²SCAN+rVV10": -0.57, "rev-vdW-DF2": -0.5, "RPBE-D3": -0.51, "HSE06-D3": -0.53, "ωB97M-V": -0.53}, {"member": "O2", "note": "0.6 per nm²; no bond to the surface; counted from a metastable form of the clean slab; its class is unchecked against measurements", "r²SCAN+rVV10": -0.17, "rev-vdW-DF2": -0.13, "RPBE-D3": -0.13, "HSE06-D3": -0.12, "ωB97M-V": -0.15}, {"member": "O3", "note": "0.6 per nm²; no bond to the surface; counted from a metastable form of the clean slab; the search also met a lower product of a reaction, at -1.33 eV in r²SCAN+rVV10; its class is unchecked against measurements", "r²SCAN+rVV10": -0.38, "rev-vdW-DF2": -0.37, "RPBE-D3": -0.33, "HSE06-D3": -0.17, "ωB97M-V": -0.1}], "agreement": {"margin": 0.05, "all methods": {"on_each_member's_sign": {"agree": 3, "disagree": 0}, "on_each_pair's_order": {"agree": 2, "disagree": 0, "too_close_to_tell": 1}}, "rev-vdW-DF2 against r²SCAN+rVV10": {"on_each_member's_sign": {"agree": 3, "disagree": 0}, "on_each_pair's_order": {"agree": 3, "disagree": 0}, "mean_difference": 0.04, "mean_absolute_difference_as_percent_of_the_mean_size": 10.7, "mean_absolute_difference_in_changes_between_members_as_percent_of_their_mean_size": 15.0}, "RPBE-D3 against r²SCAN+rVV10": {"on_each_member's_sign": {"agree": 3, "disagree": 0}, "on_each_pair's_order": {"agree": 3, "disagree": 0}, "mean_difference": 0.05, "mean_absolute_difference_as_percent_of_the_mean_size": 13.4, "mean_absolute_difference_in_changes_between_members_as_percent_of_their_mean_size": 5.0}, "HSE06-D3 against r²SCAN+rVV10": {"on_each_member's_sign": {"agree": 3, "disagree": 0}, "on_each_pair's_order": {"agree": 2, "disagree": 0, "too_close_to_tell": 1}, "mean_difference": 0.1, "mean_absolute_difference_as_percent_of_the_mean_size": 26.8, "mean_absolute_difference_in_changes_between_members_as_percent_of_their_mean_size": 42.5}, "ωB97M-V against r²SCAN+rVV10": {"on_each_member's_sign": {"agree": 3, "disagree": 0}, "on_each_pair's_order": {"agree": 2, "disagree": 0, "too_close_to_tell": 1}, "mean_difference": 0.113, "mean_absolute_difference_as_percent_of_the_mean_size": 30.4, "mean_absolute_difference_in_changes_between_members_as_percent_of_their_mean_size": 65.0}}}]}